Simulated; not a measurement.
{"series": "Ordered monolayers: R = ethyl; bare Pt(111); 5.00 molecules per nm²", "what_changes": "the head", "about": "These values are gathered from the members' own records, and the series may have further members that aren't given here. A pair of members is compared in the methods that have both. The methods disagree on it if two put it in opposite orders, each by more than any stated margin, and it's otherwise too close to tell if one is within that margin. Signs are counted likewise. A percentage is null where the mean size is within the margin. Agreement between methods doesn't show that they're right.", "quantities": [{"quantity": "the energy of the equation, per molecule, in eV", "methods_and_checks": ["Plane-wave PAW DFT in VASP 6.6.1, at 0 K with no vibrations. rev-vdW-DF2 relaxed the structures, and r²SCAN+rVV10, optB88-vdW and BEEF-vdW are single points on those. These calculations missed our marks against measured monolayers, as their changes of work function are off by 69 to 87%, mostly too negative, and their energies are unchecked. A second, harder search of 55 random layers found a packing over 0.1 eV lower for 3 of them, by up to 0.3 eV (16%). It moved their changes of work function, which depend strongly on the packing, by about 0.14 eV (12%) on average, and by up to 1.6 eV."], "members": [{"member": "R–COOH → RCOO* + ½ H₂", "rev-vdW-DF2": -0.45, "r²SCAN+rVV10": -0.61, "optB88-vdW": -0.58, "BEEF-vdW": -0.04}, {"member": "R–PO(OH)₂ → RPO₃H* + ½ H₂", "note": "One of the face's Pt has moved by 0.9 Å under the layer, and the values include that change of the face.", "rev-vdW-DF2": -0.91, "r²SCAN+rVV10": -1.16, "optB88-vdW": -1.11, "BEEF-vdW": -0.31}, {"member": "R–SH → RS* + ½ H₂", "rev-vdW-DF2": -1.57, "r²SCAN+rVV10": -1.72, "optB88-vdW": -1.55, "BEEF-vdW": -1.08}], "agreement": {"margin": 0.1, "all methods": {"on_each_member's_sign": {"agree": 2, "disagree": 0, "too_close_to_tell": 1}, "on_each_pair's_order": {"agree": 3, "disagree": 0}}, "r²SCAN+rVV10 against rev-vdW-DF2": {"on_each_member's_sign": {"agree": 3, "disagree": 0}, "on_each_pair's_order": {"agree": 3, "disagree": 0}, "mean_difference": -0.187, "mean_absolute_difference_as_percent_of_the_mean_size": 19.1, "mean_absolute_difference_in_changes_between_members_as_percent_of_their_mean_size": 8.9}, "optB88-vdW against rev-vdW-DF2": {"on_each_member's_sign": {"agree": 3, "disagree": 0}, "on_each_pair's_order": {"agree": 3, "disagree": 0}, "mean_difference": -0.103, "mean_absolute_difference_as_percent_of_the_mean_size": 11.9, "mean_absolute_difference_in_changes_between_members_as_percent_of_their_mean_size": 19.6}, "BEEF-vdW against rev-vdW-DF2": {"on_each_member's_sign": {"agree": 2, "disagree": 0, "too_close_to_tell": 1}, "on_each_pair's_order": {"agree": 3, "disagree": 0}, "mean_difference": 0.5, "mean_absolute_difference_as_percent_of_the_mean_size": 51.2, "mean_absolute_difference_in_changes_between_members_as_percent_of_their_mean_size": 17.0}}}, {"quantity": "the change of work function, in eV", "methods_and_checks": ["Plane-wave PAW DFT in VASP 6.6.1, at 0 K with no vibrations. rev-vdW-DF2 relaxed the structures, and r²SCAN+rVV10, optB88-vdW and BEEF-vdW are single points on those. These calculations missed our marks against measured monolayers, as their changes of work function are off by 69 to 87%, mostly too negative, and their energies are unchecked. A second, harder search of 55 random layers found a packing over 0.1 eV lower for 3 of them, by up to 0.3 eV (16%). It moved their changes of work function, which depend strongly on the packing, by about 0.14 eV (12%) on average, and by up to 1.6 eV."], "members": [{"member": "R–COOH → RCOO* + ½ H₂", "rev-vdW-DF2": -2.17, "r²SCAN+rVV10": -2.17, "optB88-vdW": -2.14, "BEEF-vdW": -1.98}, {"member": "R–PO(OH)₂ → RPO₃H* + ½ H₂", "note": "One of the face's Pt has moved by 0.9 Å under the layer, and the values include that change of the face.", "rev-vdW-DF2": -2.38, "r²SCAN+rVV10": -2.32, "optB88-vdW": -2.35, "BEEF-vdW": -2.17}, {"member": "R–SH → RS* + ½ H₂", "rev-vdW-DF2": -2.37, "r²SCAN+rVV10": -2.36, "optB88-vdW": -2.35, "BEEF-vdW": -2.19}], "agreement": {"margin": 0.3, "all methods": {"on_each_member's_sign": {"agree": 3, "disagree": 0}, "on_each_pair's_order": {"agree": 0, "disagree": 0, "too_close_to_tell": 3}}, "r²SCAN+rVV10 against rev-vdW-DF2": {"on_each_member's_sign": {"agree": 3, "disagree": 0}, "on_each_pair's_order": {"agree": 0, "disagree": 0, "too_close_to_tell": 3}, "mean_difference": 0.0233, "mean_absolute_difference_as_percent_of_the_mean_size": 1.0, "mean_absolute_difference_in_changes_between_members_as_percent_of_their_mean_size": null}, "optB88-vdW against rev-vdW-DF2": {"on_each_member's_sign": {"agree": 3, "disagree": 0}, "on_each_pair's_order": {"agree": 0, "disagree": 0, "too_close_to_tell": 3}, "mean_difference": 0.0267, "mean_absolute_difference_as_percent_of_the_mean_size": 1.2, "mean_absolute_difference_in_changes_between_members_as_percent_of_their_mean_size": null}, "BEEF-vdW against rev-vdW-DF2": {"on_each_member's_sign": {"agree": 3, "disagree": 0}, "on_each_pair's_order": {"agree": 0, "disagree": 0, "too_close_to_tell": 3}, "mean_difference": 0.193, "mean_absolute_difference_as_percent_of_the_mean_size": 8.4, "mean_absolute_difference_in_changes_between_members_as_percent_of_their_mean_size": null}}}]}